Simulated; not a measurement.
{"series": "Rh clusters on bare ZrN(100)", "what_changes": "the number of atoms", "about": "These values are gathered from the members' own records, and the series may have further members that aren't given here. A pair of members is compared in the methods that have both. The methods disagree on it if two put it in opposite orders, each by more than any stated margin, and it's otherwise too close to tell if one is within that margin. Signs are counted likewise. A percentage is null where the mean size is within the margin. Agreement between methods doesn't show that they're right.", "quantities": [{"quantity": "heaped less flat, for the whole cluster (positive if flat is lower), in eV", "methods_and_checks": ["Slab DFT in our DFT code, on the lowest flat and heaped clusters that a search with learned potentials and DFT found. Each semilocal method relaxed those, and any hybrid's or VASP's values are single points. A positive binding is a gain. One that breaks or much stretches a bond of the slab counts as reacted, and is used only where no other was found, or where most clusters react. A cluster is heaped if an atom sits on top of others, or stands over 1.2 Å above one and clearly further from the slab, so an upright one counts. Any other is called flat, and can be tilted, puckered or even three-dimensional. Either may be a saddle. This method missed our own marks against measurements. In r²SCAN+rVV10, dimers' binding on metals had a median error of 47% (0.09 eV; always guessing the measured median gives 34%), too strong in 6 of 14, with the right sign in 10 of 11 changes over 0.1 eV. Lone atoms' binding, nearly all on metals, had a median error of 26% (0.53 eV; always guessing the measured median gives 15%), too strong in 21 of 26, with the right sign in 48 of 62 changes over 0.1 eV. Whether the flat cluster of six is the lower gave the observed wetting in 50 of 59 pairs, and wrongly said 'wets' in 9 and 'does not wet' in 0, while guessing that metals alone are wetted gets 50. No nitride, silica or passivated face was among these. The search can miss a form's lowest cluster, and the slab, its mesh or a sheet's cell can be too small. A search of twice the effort from another seed, on 25 random pairs whose surface mostly stays intact, ended over 0.1 eV lower for 8 of 129 structures and as much higher for 1 (by at most 1.2 eV, or 11% of that one's binding against free atoms). It found 6 forms that the first hadn't, and missed 3. With a denser mesh (and a metal one layer thicker) or a wider sheet, the binding per atom of 12 clusters of four against free atoms moved by at most 0.09 eV (2%). Heaped less flat moved by at most 0.11 eV (10% of its mean size), but for one case whose new search missed the lowest heap, by 2.0 eV."], "members": [{"member": "2 atoms", "note": "Its own record lists doubts.", "r²SCAN+rVV10": 2.36, "RPBE": 1.75, "PBEsol": 2.49}, {"member": "3 atoms", "note": "Its own record lists doubts.", "r²SCAN+rVV10": 0.9, "RPBE": 0.53, "PBEsol": 0.89}, {"member": "4 atoms", "note": "Its own record lists doubts.", "r²SCAN+rVV10": -0.03, "RPBE": -0.22, "PBEsol": -0.06}, {"member": "5 atoms", "note": "Its own record lists doubts.", "r²SCAN+rVV10": -0.73, "RPBE": -0.81, "PBEsol": -0.88}, {"member": "6 atoms", "note": "Its own record lists doubts.", "r²SCAN+rVV10": -0.55, "RPBE": -0.66, "PBEsol": -0.68}], "agreement": {"margin": 0.05, "all methods": {"on_each_member's_sign": {"agree": 4, "disagree": 0, "too_close_to_tell": 1}, "on_each_pair's_order": {"agree": 10, "disagree": 0}}, "RPBE against r²SCAN+rVV10": {"on_each_member's_sign": {"agree": 4, "disagree": 0, "too_close_to_tell": 1}, "on_each_pair's_order": {"agree": 10, "disagree": 0}, "mean_difference": -0.272, "mean_absolute_difference_as_percent_of_the_mean_size": 29.8, "mean_absolute_difference_in_changes_between_members_as_percent_of_their_mean_size": 17.3}, "PBEsol against r²SCAN+rVV10": {"on_each_member's_sign": {"agree": 4, "disagree": 0, "too_close_to_tell": 1}, "on_each_pair's_order": {"agree": 10, "disagree": 0}, "mean_difference": -0.038, "mean_absolute_difference_as_percent_of_the_mean_size": 9.8, "mean_absolute_difference_in_changes_between_members_as_percent_of_their_mean_size": 8.9}}}, {"quantity": "binding of the last atom, against a lone adatom, in eV", "methods_and_checks": ["Slab DFT in our DFT code, on the lowest flat and heaped clusters that a search with learned potentials and DFT found. Each semilocal method relaxed those, and any hybrid's or VASP's values are single points. A positive binding is a gain. One that breaks or much stretches a bond of the slab counts as reacted, and is used only where no other was found, or where most clusters react. A cluster is heaped if an atom sits on top of others, or stands over 1.2 Å above one and clearly further from the slab, so an upright one counts. Any other is called flat, and can be tilted, puckered or even three-dimensional. Either may be a saddle. This method missed our own marks against measurements. In r²SCAN+rVV10, dimers' binding on metals had a median error of 47% (0.09 eV; always guessing the measured median gives 34%), too strong in 6 of 14, with the right sign in 10 of 11 changes over 0.1 eV. Lone atoms' binding, nearly all on metals, had a median error of 26% (0.53 eV; always guessing the measured median gives 15%), too strong in 21 of 26, with the right sign in 48 of 62 changes over 0.1 eV. Whether the flat cluster of six is the lower gave the observed wetting in 50 of 59 pairs, and wrongly said 'wets' in 9 and 'does not wet' in 0, while guessing that metals alone are wetted gets 50. No nitride, silica or passivated face was among these. The search can miss a form's lowest cluster, and the slab, its mesh or a sheet's cell can be too small. A search of twice the effort from another seed, on 25 random pairs whose surface mostly stays intact, ended over 0.1 eV lower for 8 of 129 structures and as much higher for 1 (by at most 1.2 eV, or 11% of that one's binding against free atoms). It found 6 forms that the first hadn't, and missed 3. With a denser mesh (and a metal one layer thicker) or a wider sheet, the binding per atom of 12 clusters of four against free atoms moved by at most 0.09 eV (2%). Heaped less flat moved by at most 0.11 eV (10% of its mean size), but for one case whose new search missed the lowest heap, by 2.0 eV."], "members": [{"member": "2 atoms", "note": "Its own record lists doubts.", "r²SCAN+rVV10": 0.6, "RPBE": 0.44, "PBEsol": 0.65}, {"member": "3 atoms", "note": "Its own record lists doubts.", "r²SCAN+rVV10": 0.47, "RPBE": 0.37, "PBEsol": 0.55}, {"member": "4 atoms", "note": "Its own record lists doubts.", "r²SCAN+rVV10": 0.5, "RPBE": 0.58, "PBEsol": 0.6}, {"member": "5 atoms", "note": "Its own record lists doubts.", "r²SCAN+rVV10": 1.15, "RPBE": 0.93, "PBEsol": 1.31}, {"member": "6 atoms", "note": "Its own record lists doubts.", "r²SCAN+rVV10": 0.36, "RPBE": 0.28, "PBEsol": 0.43}], "agreement": {"margin": 0.05, "all methods": {"on_each_member's_sign": {"agree": 5, "disagree": 0}, "on_each_pair's_order": {"agree": 8, "disagree": 1, "too_close_to_tell": 1}}, "RPBE against r²SCAN+rVV10": {"on_each_member's_sign": {"agree": 5, "disagree": 0}, "on_each_pair's_order": {"agree": 8, "disagree": 1, "too_close_to_tell": 1}, "mean_difference": -0.096, "mean_absolute_difference_as_percent_of_the_mean_size": 20.8, "mean_absolute_difference_in_changes_between_members_as_percent_of_their_mean_size": 39.8}, "PBEsol against r²SCAN+rVV10": {"on_each_member's_sign": {"agree": 5, "disagree": 0}, "on_each_pair's_order": {"agree": 8, "disagree": 0, "too_close_to_tell": 2}, "mean_difference": 0.092, "mean_absolute_difference_as_percent_of_the_mean_size": 14.9, "mean_absolute_difference_in_changes_between_members_as_percent_of_their_mean_size": 14.6}}}, {"quantity": "energy per atom over the bulk metal, in eV", "methods_and_checks": ["Slab DFT in our DFT code, on the lowest flat and heaped clusters that a search with learned potentials and DFT found. Each semilocal method relaxed those, and any hybrid's or VASP's values are single points. A positive binding is a gain. One that breaks or much stretches a bond of the slab counts as reacted, and is used only where no other was found, or where most clusters react. A cluster is heaped if an atom sits on top of others, or stands over 1.2 Å above one and clearly further from the slab, so an upright one counts. Any other is called flat, and can be tilted, puckered or even three-dimensional. Either may be a saddle. This method missed our own marks against measurements. In r²SCAN+rVV10, dimers' binding on metals had a median error of 47% (0.09 eV; always guessing the measured median gives 34%), too strong in 6 of 14, with the right sign in 10 of 11 changes over 0.1 eV. Lone atoms' binding, nearly all on metals, had a median error of 26% (0.53 eV; always guessing the measured median gives 15%), too strong in 21 of 26, with the right sign in 48 of 62 changes over 0.1 eV. Whether the flat cluster of six is the lower gave the observed wetting in 50 of 59 pairs, and wrongly said 'wets' in 9 and 'does not wet' in 0, while guessing that metals alone are wetted gets 50. No nitride, silica or passivated face was among these. The search can miss a form's lowest cluster, and the slab, its mesh or a sheet's cell can be too small. A search of twice the effort from another seed, on 25 random pairs whose surface mostly stays intact, ended over 0.1 eV lower for 8 of 129 structures and as much higher for 1 (by at most 1.2 eV, or 11% of that one's binding against free atoms). It found 6 forms that the first hadn't, and missed 3. With a denser mesh (and a metal one layer thicker) or a wider sheet, the binding per atom of 12 clusters of four against free atoms moved by at most 0.09 eV (2%). Heaped less flat moved by at most 0.11 eV (10% of its mean size), but for one case whose new search missed the lowest heap, by 2.0 eV."], "members": [{"member": "2 atoms", "note": "Its own record lists doubts.", "r²SCAN+rVV10": 0.93, "RPBE": 0.83, "PBEsol": 1.12}, {"member": "3 atoms", "note": "Its own record lists doubts.", "r²SCAN+rVV10": 0.87, "RPBE": 0.78, "PBEsol": 1.04}, {"member": "4 atoms", "note": "Its own record lists doubts.", "r²SCAN+rVV10": 0.84, "RPBE": 0.7, "PBEsol": 0.99}, {"member": "5 atoms", "note": "Its own record lists doubts.", "r²SCAN+rVV10": 0.68, "RPBE": 0.59, "PBEsol": 0.82}, {"member": "6 atoms", "note": "Its own record lists doubts.", "r²SCAN+rVV10": 0.72, "RPBE": 0.62, "PBEsol": 0.85}], "agreement": {"margin": 0.04, "all methods": {"on_each_member's_sign": {"agree": 5, "disagree": 0}, "on_each_pair's_order": {"agree": 8, "disagree": 0, "too_close_to_tell": 2}}, "RPBE against r²SCAN+rVV10": {"on_each_member's_sign": {"agree": 5, "disagree": 0}, "on_each_pair's_order": {"agree": 8, "disagree": 0, "too_close_to_tell": 2}, "mean_difference": -0.104, "mean_absolute_difference_as_percent_of_the_mean_size": 12.9, "mean_absolute_difference_in_changes_between_members_as_percent_of_their_mean_size": 16.9}, "PBEsol against r²SCAN+rVV10": {"on_each_member's_sign": {"agree": 5, "disagree": 0}, "on_each_pair's_order": {"agree": 8, "disagree": 0, "too_close_to_tell": 2}, "mean_difference": 0.156, "mean_absolute_difference_as_percent_of_the_mean_size": 19.3, "mean_absolute_difference_in_changes_between_members_as_percent_of_their_mean_size": 23.1}}}]}